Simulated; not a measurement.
{"property": "nucleation of a metal on a surface: a small cluster, flat against heaped", "metal": "W", "atoms": 6, "substrate": "monolayer MoSe₂", "series": ["W clusters on monolayer MoSe₂, by the number of atoms", "Clusters of 6 atoms on monolayer MoSe₂, by the metal", "Clusters of 6 W atoms, by the substrate"], "slab": "It's one free-standing layer. Its cell has 48 atoms.", "method": "Plane-wave PAW DFT in our DFT code, with a dipole correction, a 2×2 k-mesh and 0.03 eV of Gaussian smearing, from which the energies are extrapolated to none. r²SCAN+rVV10 (cutoff 450 eV) chose the structures. PBEsol (420 eV) and rev-vdW-DF2 (420 eV) relaxed those again wherever they give a value, with no wider search. Each of these has its own lattice constant. HSE06+D3(BJ) (420 eV) gives single points on r²SCAN+rVV10's structures. In our DFT code each final energy had a search for lower electronic states with collinear spins, which doesn't try every magnetic order. There is no spin–orbit, zero-point or thermal term, and no vibrations were calculated. The free atom is in each method's lowest state, which needn't be the real atom's.", "search": "The learned potentials PET-MAD-S v1.6.0 and PET-OMat-S v1.0.0 (with D3) and a third one relaxed 490 random, grown and altered starts, and any that split or came within 4.3 Å of its periodic image was dropped. r²SCAN+rVV10 at 450 eV on a 1×1 k-mesh shifted off Γ began to relax 23 of their low structures, and went on with 3, of which 2 had the full settings. A potential also chose some of the relaxations' steps, but every structure here ends on DFT's own forces (at most 0.06 eV/Å, or 0.08 in the other relaxed methods).", "definitions": "A cluster is heaped if an atom sits on top of others, or stands over 1.2 Å above one and clearly further from the slab, so an upright one counts. Any other is called flat, and can be tilted, puckered or even three-dimensional. Either may be a saddle. One under which a bond of the slab has parted counts apart, as reacted. Reactions, alloying and defects weren't searched for. But for their difference, the energies are of the lower of flat and heaped, and a positive binding is a gain.", "known_errors": "This method missed our own marks against measurements. In r²SCAN+rVV10, dimers' binding on metals had a median error of 47% (0.09 eV; always guessing the measured median gives 34%), too strong in 6 of 14, with the right sign in 10 of 11 changes over 0.1 eV. Lone atoms' binding, nearly all on metals, had a median error of 26% (0.53 eV; always guessing the measured median gives 15%), too strong in 21 of 26, with the right sign in 48 of 62 changes over 0.1 eV. Whether the flat cluster of six is the lower gave the observed wetting in 50 of 59 pairs, and wrongly said 'wets' in 9 and 'does not wet' in 0, while guessing that metals alone are wetted gets 50. No nitride, silica or passivated face was among these. A search of twice the effort from another seed, on 25 random pairs of this sort, ended over 0.1 eV lower for 8 of 129 structures and as much higher for 1 (by at most 1.2 eV, or 11% of that one's binding against free atoms). It found 6 forms that the first hadn't, and missed 3. With a denser mesh (and a metal one layer thicker) or a wider sheet, the binding per atom of 12 clusters of four against free atoms moved by at most 0.09 eV (2%). Heaped less flat moved by at most 0.11 eV (10% of its mean size), but for one case whose new search missed the lowest heap, by 2.0 eV.", "doubts": ["Some of these results are doubtful; see the notes after them."], "energies_eV": {"heaped less flat, for the whole cluster (positive if flat is lower)": {"r²SCAN+rVV10": -3.02, "PBEsol": -3.27, "rev-vdW-DF2": -2.78, "HSE06+D3(BJ)": -2.54}, "binding per atom, against lone adatoms": {"r²SCAN+rVV10": 3.36, "HSE06+D3(BJ)": 3.11}, "binding of the last atom, against a lone adatom": {"r²SCAN+rVV10": 4.94}, "energy per atom over the bulk metal": {"r²SCAN+rVV10": 3.42, "PBEsol": 3.25, "rev-vdW-DF2": 3.15}, "binding per atom, against free atoms": {"r²SCAN+rVV10": 4.94, "PBEsol": 5.9, "rev-vdW-DF2": 5.58, "HSE06+D3(BJ)": 4.89}, "binding against two clusters, of 4 and 2 atoms": {"r²SCAN+rVV10": 6.52, "PBEsol": 6.7, "rev-vdW-DF2": 6.17, "HSE06+D3(BJ)": 6.2}, "binding against two clusters, of 3 and 3 atoms": {"r²SCAN+rVV10": 7.47, "PBEsol": 7.58, "rev-vdW-DF2": 7.06}}, "agreement_on_the_sign": {"heaped less flat, for the whole cluster (positive if flat is lower)": "all 4 methods agree", "binding per atom, against lone adatoms": "all 4 methods agree"}, "structures_in_r²SCAN+rVV10": {"surface_cell_ang": [[13.22, 0.0], [6.61, 11.44]], "flat": {"shape": "planar", "raised_atoms": 0, "distances_between_neighbours_ang": [2.25, 2.25, 2.43, 2.44, 2.45, 2.47, 2.49, 2.74, 2.75], "each_atom's_nearest_in_the_slab_ang": ["Se 2.55", "Se 2.49", "Se 2.57", "Se 2.60", "Se 2.62", "Se 2.58"], "heights_over_the_clean_slab's_highest_atom_but_H_ang": [2.49, 2.38, 2.42, 2.48, 2.48, 2.5], "largest_move_of_a_slab_atom_but_H_ang": 0.13, "bader_charge_e": 1.23, "atoms'_Hirshfeld_moments_muB": [0.7, 0.1, -0.6, -0.7, -0.6, 0.7], "moment_of_the_cell_muB": 0.0, "highest_filled_and_lowest_empty_level_on_the_mesh_from_the_vacuum_eV": [-4.21, -4.07], "binding_within_the_cluster_lifted_off_and_frozen_eV": 21.23, "binding_of_that_frozen_cluster_to_the_slab_eV": 5.36, "distance_to_its_periodic_image_ang": 8.1, "atoms_from_its_middle_ang": ["W 2.41 -0.41 0.03", "W -0.33 -0.57 -0.08", "W 0.87 1.55 -0.04", "W 1.33 -2.38 0.02", "W -2.71 -0.06 0.02", "W -1.57 1.88 0.04"], "nearest_slab_atoms_ang": ["Se -0.31 -0.52 -2.57", "Se 3.04 -0.46 -2.45", "Se 1.35 2.38 -2.42", "Se -1.95 2.41 -2.45", "Se 1.37 -3.29 -2.42", "Se -3.56 -0.46 -2.42"]}, "heaped": {"shape": "three-dimensional", "raised_atoms": 3, "distances_between_neighbours_ang": [2.4, 2.44, 2.44, 2.49, 2.49, 2.54, 2.54, 2.54, 2.58, 2.59, 2.72, 2.73], "each_atom's_nearest_in_the_slab_ang": ["Se 2.45, Se 2.59, Se 2.59", "Se 4.16", "Se 4.27", "Se 2.50, Se 2.75, Se 2.82", "Se 2.49, Se 2.72, Se 2.79", "Se 4.18"], "heights_over_the_clean_slab's_highest_atom_but_H_ang": [1.59, 3.71, 3.88, 1.79, 1.77, 3.73], "largest_move_of_a_slab_atom_but_H_ang": 0.22, "bader_charge_e": 1.36, "atoms'_Hirshfeld_moments_muB": [0.0, 0.0, 0.0, 0.0, 0.0, 0.0], "moment_of_the_cell_muB": 0.0, "highest_filled_and_lowest_empty_level_on_the_mesh_from_the_vacuum_eV": [-3.71, -3.52], "binding_within_the_cluster_lifted_off_and_frozen_eV": 24.18, "binding_of_that_frozen_cluster_to_the_slab_eV": 5.43, "distance_to_its_periodic_image_ang": 10.5, "atoms_from_its_middle_ang": ["W -0.02 1.50 -1.16", "W 1.21 0.81 0.96", "W 0.01 -1.31 1.14", "W -1.28 -0.90 -0.95", "W 1.26 -0.91 -0.97", "W -1.19 0.81 0.98"], "nearest_slab_atoms_ang": ["Se -0.02 -0.14 -2.97", "Se 1.65 2.78 -2.67", "Se -1.68 2.78 -2.67", "Se 1.65 -2.97 -2.71", "Se -1.68 -2.97 -2.71", "Se 3.29 -0.11 -2.72", "Se -3.32 -0.11 -2.72", "Mo -0.02 1.87 -4.44"]}}, "states_in_HSE06+D3(BJ)": {"flat": {"moment_of_the_cell_muB": 0.0, "highest_filled_and_lowest_empty_level_on_the_mesh_from_the_vacuum_eV": [-4.23]}, "heaped": {"moment_of_the_cell_muB": 0.0, "highest_filled_and_lowest_empty_level_on_the_mesh_from_the_vacuum_eV": [-3.74, -3.35]}, "clean slab": {"band_edges_from_the_vacuum_on_a_3x3_mesh_through_Gamma_eV": [-5.72, -3.81]}, "D3's_part_of_heaped_less_flat_which_can_jump_with_coordination_eV": 0.73}, "lone_adatom": {"binding_against_the_free_atom_eV": {"r²SCAN+rVV10": 1.58, "HSE06+D3(BJ)": 1.78}, "in_r²SCAN+rVV10": {"each_atom's_nearest_in_the_slab_ang": ["Se 2.51, Se 2.51, Se 2.51"], "heights_over_the_clean_slab's_highest_atom_but_H_ang": [1.57], "largest_move_of_a_slab_atom_but_H_ang": 0.14, "bader_charge_e": 0.54, "atoms'_Hirshfeld_moments_muB": [3.9], "moment_of_the_cell_muB": 6.0, "highest_filled_and_lowest_empty_level_on_the_mesh_from_the_vacuum_eV": [-4.77, -4.05]}}, "free_atom's_unpaired_electrons": {"r²SCAN+rVV10": 6.0, "PBEsol": 6.0, "rev-vdW-DF2": 6.0, "HSE06+D3(BJ)": 6.0, "r²SCAN+rVV10 in VASP": 6.0}, "bulk_metal_cohesive_energy_eV": {"r²SCAN+rVV10": 8.35, "PBEsol": 9.14, "rev-vdW-DF2": 8.73}, "clean_slab_in_r²SCAN+rVV10": {"band_edges_from_the_vacuum_on_a_3x3_mesh_through_Gamma_eV": [-5.58, -4.01]}, "other_runs": "Those of the lone adatom, the clean slab and the other references are in this pair's record of two atoms, and each smaller cluster's in its own.", "notes_on_the_results": {"doubts": ["With 1, 2, 3 and 4 W a reacted structure lies lower in r²SCAN+rVV10, so the intact ones that the energies use are only metastable."]}, "run_times": ["relaxations with a learned potential, and not DFT, 5 runs (54 atoms): 1 to 21 s each on one shared H100.", "search for a cluster's structures on the learned potential PET-MAD-S v1.6.0 (54 atoms): 313 s on 8 vCPUs (Intel Xeon).", "search for a cluster's structures on the learned potential PET-OMat-S v1.0.0 (54 atoms): 255 s on 8 vCPUs (Intel Xeon).", "r²SCAN+rVV10 points of a first look at a cluster, in our DFT code, 16 runs (54 atoms): 246 to 646 s each on 8 vCPUs (AMD EPYC, Intel Xeon).", "r²SCAN+rVV10 points of a first look at a cluster (first steps chosen on PET-MAD-S v1.6.0, corrected to them), in our DFT code, 5 runs (54 atoms): 197 to 596 s each on 8 vCPUs (AMD EPYC, Intel Xeon).", "r²SCAN+rVV10 points of a first look at a cluster (first steps chosen on PET-OMat-S v1.0.0, corrected to them), in our DFT code, 2 runs (54 atoms): 406 to 510 s each on 8 vCPUs (AMD EPYC, Intel Xeon).", "r²SCAN+rVV10 points that relax a cluster (first steps chosen on PET-MAD-S v1.6.0, corrected to them), in our DFT code, 3 runs (54 atoms): 305 to 2,613 s each on 8 vCPUs (Intel Xeon).", "r²SCAN+rVV10 points that relax a cluster, with the search for lower states (first steps chosen on PET-MAD-S v1.6.0, corrected to them), in our DFT code, 2 runs (54 atoms): 1,023 to 1,609 s each on 16 vCPUs (Intel Xeon).", "PBEsol points that relax a cluster, with the search for lower states (first steps chosen on PET-MAD-S v1.6.0, corrected to them), in our DFT code, 2 runs (54 atoms): 378 to 561 s each on 16 vCPUs (Intel Xeon, Intel Xeon 6975P-C).", "rev-vdW-DF2 points that relax a cluster, with the search for lower states (first steps chosen on PET-MAD-S v1.6.0, corrected to them), in our DFT code, 2 runs (54 atoms): 310 to 370 s each on 16 vCPUs (AMD EPYC, AMD EPYC 9R45).", "HSE06+D3(BJ) single point of a cluster on its slab, with the search for lower states, in our DFT code, 2 runs (54 atoms): 2,063 to 3,747 s each on 32 vCPUs (AMD EPYC, Intel Xeon).", "r²SCAN+rVV10 single points of a cluster lifted off its slab, with the search for lower states, in our DFT code, 2 runs (6 atoms): 331 to 1,016 s each on 8 vCPUs (Intel Xeon)."]}